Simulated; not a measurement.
{"material": "amorphous Si₆₉Y₂₃La₈ oxide", "family": "silicate, aluminate and oxynitride glasses", "design": {"Al": 0, "Mg": 0, "Sr": 0, "La": 8, "Y": 23, "Sc": 0, "Ta": 0, "Ti": 0, "nitrogen": 0}, "nominal_atomic_percent": {"Si": 24.25, "Y": 8.08, "La": 2.81, "O": 64.85}, "method": "One small cell of this glass, which a learned potential quenched from the melt. r²SCAN in the DFT code relaxed the atoms without spin, in a cell whose volume the potential had set, and HSE06 was run on the result. A gap lies between a cell's highest filled and lowest empty levels at Γ, so tail and defect states count. The formation energy is from the elements' crystals and O₂ and N₂ molecules, with no correction. The quench is many orders of magnitude faster than any real melt's, and the glass has no hydrogen or pores, so a deposited film may be denser or lighter. This composition may crystallise or unmix when it is really melted.", "check_against_measurements": "None of these values has been checked against measurements.", "atoms_in_the_cell": {"La": 2, "O": 52, "Si": 20, "Y": 6}, "shows_crystalline_order": false, "formation_energy_ev_per_atom": -3.151, "r2scan_gap_ev": 4.848, "hse06_gap_ev": 5.958, "relaxation": {"converged": true, "steps": 6, "energy_change_ev": -0.11, "largest_force_left_ev_per_angstrom": 0.053}, "structure_from_the_learned_potential": {"cubic_cell_side_angstrom": 10.487, "positions_angstrom": {"La": [[5.9, 0.898, 1.238], [3.163, 6.604, 6.639]], "O": [[7.428, 7.019, 7.293], [3.189, 6.817, 0.735], [8.676, 5.557, 9.173], [0.422, 4.013, 8.955], [6.932, 1.789, 3.349], [7.16, 9.309, 0.863], [4.725, 6.333, 5.057], [9.386, 10.344, 10.034], [5.691, 2.5, 10.281], [0.894, 2.287, 6.052], [8.296, 3.167, 8.195], [9.027, 0.914, 2.121], [5.787, 8.747, 4.535], [9.469, 8.212, 1.36], [9.698, 0.622, 7.239], [5.905, 4.332, 8.486], [3.218, 8.694, 8.367], [8.562, 8.1, 9.391], [0.785, 1.245, 9.265], [5.755, 6.779, 2.576], [6.299, 6.862, 9.654], [9.159, 3.39, 2.813], [0.62, 10.322, 5.08], [2.615, 4.09, 6.397], [0.589, 9.185, 8.282], [3.359, 8.736, 5.517], [5.225, 9.731, 7.068], [3.43, 0.891, 8.168], [10.262, 5.608, 1.412], [1.65, 0.957, 2.457], [9.837, 6.728, 3.659], [1.297, 7.759, 2.381], [9.469, 5.996, 6.084], [1.655, 6.748, 8.877], [1.694, 8.9, 0.076], [7.336, 6.68, 4.659], [4.975, 9.864, 9.83], [9.187, 3.505, 0.248], [4.126, 1.96, 2.289], [0.614, 4.57, 4.609], [9.157, 1.629, 4.79], [2.588, 2.949, 4.012], [7.272, 4.614, 6.256], [6.072, 2.435, 6.548], [3.479, 3.96, 9.451], [5.247, 4.931, 0.664], [1.375, 6.948, 5.405], [3.581, 9.049, 2.036], [1.791, 3.227, 1.344], [7.649, 5.246, 1.682], [5.64, 4.217, 3.243], [4.292, 0.457, 4.718]], "Si": [[8.545, 1.889, 3.304], [10.275, 7.114, 2.186], [6.045, 5.175, 2.072], [7.686, 6.836, 8.883], [5.833, 7.127, 4.239], [1.654, 3.525, 5.228], [2.578, 2.312, 2.462], [6.857, 3.529, 7.4], [4.744, 9.589, 5.505], [5.09, 3.912, 9.847], [2.474, 8.147, 1.302], [8.603, 9.012, 0.221], [7.863, 6.083, 6.056], [0.117, 6.1, 4.962], [10.299, 1.019, 5.758], [1.75, 8.343, 9.015], [10.318, 0.082, 8.643], [4.252, 10.03, 8.385], [9.03, 4.455, 1.599], [9.29, 4.068, 9.13]], "Y": [[1.89, 5.126, 10.448], [5.213, 2.54, 4.527], [2.202, 2.601, 8.132], [0.144, 1.557, 0.895], [5.311, 7.989, 0.575], [2.285, 9.792, 3.923]]}}, "structure_relaxed_by_dft": {"cubic_cell_side_angstrom": 10.487, "positions_angstrom": {"La": [[5.803, 0.86, 1.238], [3.196, 6.604, 6.624]], "O": [[7.428, 7.029, 7.283], [3.178, 6.839, 0.701], [8.683, 5.554, 9.149], [0.438, 4.033, 8.942], [6.925, 1.778, 3.329], [7.144, 9.289, 0.827], [4.789, 6.322, 5.092], [9.375, 10.352, 10.045], [5.659, 2.475, 10.283], [0.861, 2.304, 6.089], [8.316, 3.157, 8.204], [9.046, 0.88, 2.158], [5.802, 8.737, 4.514], [9.459, 8.224, 1.361], [9.666, 0.633, 7.256], [5.93, 4.323, 8.506], [3.186, 8.672, 8.311], [8.612, 8.093, 9.374], [0.772, 1.253, 9.266], [5.767, 6.773, 2.576], [6.334, 6.867, 9.632], [9.172, 3.365, 2.792], [0.611, 10.361, 5.099], [2.605, 4.087, 6.408], [0.581, 9.204, 8.273], [3.388, 8.714, 5.488], [5.223, 9.707, 7.056], [3.43, 0.88, 8.133], [10.256, 5.623, 1.423], [1.645, 0.969, 2.458], [9.837, 6.757, 3.673], [1.297, 7.753, 2.359], [9.493, 6.01, 6.106], [1.611, 6.751, 8.885], [1.712, 8.914, 0.059], [7.368, 6.666, 4.653], [4.917, 9.832, 9.817], [9.209, 3.513, 0.243], [4.107, 2.011, 2.305], [0.596, 4.579, 4.613], [9.127, 1.651, 4.809], [2.545, 2.932, 4.042], [7.302, 4.609, 6.269], [6.072, 2.432, 6.575], [3.49, 3.988, 9.451], [5.255, 4.93, 0.679], [1.391, 6.969, 5.369], [3.554, 9.071, 2.044], [1.77, 3.265, 1.376], [7.648, 5.222, 1.67], [5.678, 4.233, 3.282], [4.306, 0.44, 4.713]], "Si": [[8.532, 1.873, 3.311], [10.269, 7.129, 2.193], [6.054, 5.167, 2.093], [7.719, 6.845, 8.862], [5.868, 7.119, 4.245], [1.627, 3.527, 5.254], [2.553, 2.333, 2.48], [6.877, 3.524, 7.404], [4.763, 9.572, 5.49], [5.105, 3.91, 9.859], [2.477, 8.165, 1.288], [8.593, 9.009, 0.206], [7.884, 6.084, 6.06], [0.13, 6.115, 4.965], [10.269, 1.034, 5.778], [1.735, 8.345, 9.006], [10.311, 0.092, 8.647], [4.236, 10.004, 8.355], [9.038, 4.446, 1.598], [9.308, 4.069, 9.118]], "Y": [[1.876, 5.137, 10.43], [5.233, 2.526, 4.535], [2.215, 2.586, 8.126], [0.136, 1.564, 0.923], [5.31, 7.95, 0.542], [2.27, 9.762, 3.962]]}}, "run_times": ["a learned potential's quench at 7 K/ps in LAMMPS, 4 melts to a run, 4 runs (401 atoms): 4,152 to 4,268 s each on 4 vCPUs (AMD EPYC).", "a learned potential's quench of 6 small cells in LAMMPS (77 atoms): 247 s on 4 vCPUs (AMD EPYC).", "r²SCAN relaxation, 6 runs (77 to 82 atoms): 36 to 74 s each on 16 vCPUs (AMD EPYC, Intel Xeon).", "r²SCAN single point, 6 runs (77 to 82 atoms): 6 to 11 s each on 16 vCPUs (AMD EPYC, Intel Xeon).", "HSE06 single point, 6 runs (77 to 82 atoms): 11 to 22 s each on 16 vCPUs (AMD EPYC, Intel Xeon)."]}